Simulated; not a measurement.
{"formula": "LaCu8Al4", "space_group": "I4/mmm", "property": "orbital make-up of the electronic states", "method": {"name": "r²SCAN, with Löwdin's projections of the states", "program": "our DFT code", "known_error": "In our tests on 61 crystals, our DFT code and VASP agreed within 0.05 eV on a centre and 1 point on a share nine times in ten, but another choice of orbitals often changes a share by 10 to 60% of itself, and typically moves a centre by 0.1 eV, or by 0.3 for an early metal's d and 0.7 for a metal's p."}, "notes": ["Our DFT code projects the states on free atoms' orbitals, made orthogonal by Löwdin's method, and our own script averages over energy, so counts and shares are approximate.", "A shell's centre is the mean energy of the middle 80% of its filled states, over all its element's atoms, and its marks are the means around their 10% and 90% points. Its count includes its share of the bonds, so a formally empty shell has one too.", "Energies are from the Fermi level, and states are counted down to −12 eV, or −17 for La 5d and Al 3p. A shell may have gaps between its marks, so its centre is a mean and needn't be a level. Weight in a distant band can pull a mark far out, and the centre too.", "Densities of states are of both spins, and are converged to about 5%, except beside narrow peaks and in dips. Those at the Fermi level are averaged over about 0.1 eV, so beside a steep edge they take in its tail.", "The rest of the states lies in shells that aren't named, such as most elements' outer s, or in no orbital, as between the atoms. Most metals' empty p shells aren't projected on, so their neighbours' counts and shares take in part of that weight.", "The d shell of La is wide enough to take in part of the neighbours' states, so its weight in the filled states and at the Fermi level can be too high.", "The f shell of La is empty in the free atom, so its count is mixed in from other states, and its weight in the filled states and at the Fermi level depends much on the projection."], "values": {"filled_shells": {"La 5d": {"electrons_per_atom": 2.6, "centre_eV": -2.39, "lower_mark_eV": -6.2, "upper_mark_eV": -0.3}, "La 4f": {"electrons_per_atom": 0.2, "centre_eV": -2.32, "lower_mark_eV": -4.7, "upper_mark_eV": -0.3}, "Cu 3d": {"electrons_per_atom": 9.7, "centre_eV": -3.25, "lower_mark_eV": -4.3, "upper_mark_eV": -2.3}, "Al 3p": {"electrons_per_atom": 2.7, "centre_eV": -3.65, "lower_mark_eV": -7.4, "upper_mark_eV": -0.6}}, "states_at_the_fermi_level_per_eV_per_atom": 0.4, "mean_states_per_eV_per_atom_in_ranges_from_the_fermi_level": {"−1.5 to 0 eV": 0.42, "−0.3 to 0 eV": 0.4, "0 to 0.3 eV": 0.34, "0 to 1.5 eV": 0.28}, "shares_at_the_fermi_level_percent": {"Al 3p": 30, "La 5d": 19, "Cu 3d": 17, "La 4f": 1, "the rest": 32}, "states_at_the_fermi_level_per_eV_per_atom_of_its_element": {"La 5d": 1.01, "La 4f": 0.067, "Cu 3d": 0.11, "Al 3p": 0.39}}, "structure": {"cell": {"a": 8.641, "c": 5.05}, "sites": [["La", "2a", 0, 0, 0], ["Cu", "8i", 0.3545, 0, 0], ["Cu", "8j", 0.2703, 0.5, 0], ["Al", "8f", 0.25, 0.25, 0.25]], "relaxed_in": "r²SCAN", "starting_structure": "a guess, made by putting other elements into a known structure and scaling its cell"}, "ground_state": {"method": "r²SCAN", "program": "our DFT code", "energy_above_hull_meV_per_atom": 124, "magnetic_order": "none"}, "notes_on_the_results": {"notes": ["Within 1.5 eV of the Fermi level the density of states, per eV and atom and averaged over about 0.1 eV, is highest (0.47) at −0.45 eV. Within 1.5 eV of the Fermi level it is lowest (0.19) at +0.75 eV."]}, "run_times": {"this_property": ["Our DFT code, r²SCAN single point with density of states (13 atoms, 8×8×8 k-mesh, 15×15×15 k-mesh for the density of states): 27 s on 16 vCPUs (AMD EPYC)."]}}